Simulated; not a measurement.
{"material": "amorphous Si₈₇Sc₁₃ oxide", "family": "silicate, aluminate and oxynitride glasses", "design": {"Al": 0, "Mg": 0, "Sr": 0, "La": 0, "Y": 0, "Sc": 13, "Ta": 0, "Ti": 0, "nitrogen": 0}, "nominal_atomic_percent": {"Si": 29.64, "Sc": 4.43, "O": 65.93}, "method": "One small cell of this glass, which a learned potential quenched from the melt. r²SCAN in the DFT code relaxed the atoms without spin, in a cell whose volume the potential had set, and HSE06 was run on the result. A gap lies between a cell's highest filled and lowest empty levels at Γ, so tail and defect states count. The formation energy is from the elements' crystals and O₂ and N₂ molecules, with no correction. The quench is many orders of magnitude faster than any real melt's, and the glass has no hydrogen or pores, so a deposited film may be denser or lighter. This composition may crystallise or unmix when it is really melted.", "check_against_measurements": "None of these values has been checked against measurements.", "atoms_in_the_cell": {"O": 54, "Sc": 4, "Si": 24}, "shows_crystalline_order": false, "formation_energy_ev_per_atom": -2.974, "r2scan_gap_ev": 4.537, "hse06_gap_ev": 5.814, "relaxation": {"converged": true, "steps": 9, "energy_change_ev": -0.115, "largest_force_left_ev_per_angstrom": 0.046}, "structure_from_the_learned_potential": {"cubic_cell_side_angstrom": 10.691, "positions_angstrom": {"O": [[6.966, 7.645, 6.172], [3.835, 7.697, 5.859], [0.295, 6.542, 1.468], [6.339, 5.673, 0.09], [4.981, 0.298, 9.79], [1.648, 0.394, 2.659], [7.902, 1.908, 6.676], [3.347, 2.757, 0.616], [9.708, 0.393, 2.428], [1.169, 3.402, 10.018], [0.366, 1.268, 0.534], [0.427, 9.26, 1.129], [3.475, 3.799, 8.864], [0.961, 7.598, 4.304], [10.456, 7.642, 9.834], [7.59, 3.735, 8.548], [7.185, 1.371, 9.223], [9.806, 10.022, 4.797], [8.279, 7.869, 0.416], [0.143, 3.778, 1.665], [3.052, 9.401, 8.979], [3.587, 9.376, 3.166], [4.142, 5.258, 6.413], [10.166, 3.402, 7.784], [9.895, 5.267, 3.512], [7.952, 4.276, 2.059], [7.949, 9.294, 2.83], [8.148, 7.406, 8.464], [7.029, 10.288, 0.607], [6.046, 7.901, 1.634], [7.967, 3.638, 4.612], [3.167, 6.824, 8.359], [9.629, 7.056, 6.22], [1.791, 2.706, 6.606], [9.302, 3.035, 10.307], [7.96, 1.02, 4.22], [2.027, 5.11, 2.809], [0.691, 8.932, 6.556], [5.961, 2.178, 0.759], [4.513, 3.813, 2.596], [2.194, 7.617, 0.01], [10.088, 2.421, 5.324], [4.239, 1.176, 2.52], [4.042, 6.029, 1.241], [9.11, 5.412, 9.715], [2.623, 1.295, 9.29], [4.758, 7.761, 10.14], [5.445, 2.463, 7.372], [8.839, 9.446, 7.085], [10.662, 0.739, 7.087], [7.192, 5.939, 4.023], [3.107, 10.355, 0.705], [1.562, 6.356, 6.447], [4.191, 6.219, 3.75]], "Sc": [[3.684, 3.345, 7.02], [2.919, 7.82, 4.067], [7.311, 4.039, 0.323], [5.736, 6.447, 5.219]], "Si": [[8.356, 7.881, 6.919], [7.344, 8.841, 1.369], [6.936, 2.324, 7.888], [3.174, 10.64, 2.297], [3.411, 0.003, 9.849], [2.674, 2.848, 9.832], [5.342, 6.809, 0.623], [0.389, 0.102, 1.67], [10.187, 10.038, 6.394], [0.411, 5.213, 2.407], [0.677, 7.782, 0.481], [8.937, 7.087, 9.812], [0.244, 2.335, 6.723], [3.164, 6.53, 6.793], [8.472, 2.241, 5.186], [4.532, 2.49, 1.651], [9.183, 3.955, 8.916], [8.272, 4.846, 3.542], [0.488, 7.455, 5.838], [6.332, 0.794, 10.466], [3.273, 7.883, 9.539], [0.081, 2.842, 0.37], [3.658, 5.228, 2.583], [8.808, 10.465, 3.597]]}}, "structure_relaxed_by_dft": {"cubic_cell_side_angstrom": 10.691, "positions_angstrom": {"O": [[6.97, 7.582, 6.21], [3.848, 7.704, 5.862], [0.326, 6.524, 1.47], [6.314, 5.682, 0.123], [4.948, 0.328, 9.843], [1.647, 0.337, 2.688], [7.88, 1.91, 6.662], [3.361, 2.729, 0.559], [9.722, 0.415, 2.418], [1.157, 3.392, 10.009], [0.409, 1.244, 0.536], [0.395, 9.232, 1.134], [3.44, 3.865, 8.857], [1.014, 7.609, 4.339], [10.455, 7.583, 9.834], [7.586, 3.714, 8.565], [7.175, 1.334, 9.213], [9.822, 10.052, 4.802], [8.276, 7.873, 0.417], [0.137, 3.752, 1.666], [3.076, 9.413, 8.931], [3.617, 9.308, 3.024], [4.127, 5.249, 6.416], [10.148, 3.417, 7.786], [9.901, 5.262, 3.506], [7.962, 4.266, 2.067], [7.979, 9.301, 2.842], [8.162, 7.392, 8.469], [7.018, 10.28, 0.618], [6.064, 7.902, 1.673], [7.948, 3.666, 4.63], [3.25, 6.839, 8.366], [9.644, 7.063, 6.215], [1.779, 2.724, 6.629], [9.311, 3.005, 10.316], [7.973, 1.048, 4.197], [2.03, 5.071, 2.8], [0.689, 8.948, 6.568], [5.983, 2.196, 0.755], [4.513, 3.8, 2.557], [2.195, 7.65, 10.68], [10.079, 2.44, 5.324], [4.231, 1.144, 2.472], [4.031, 6.063, 1.271], [9.046, 5.382, 9.771], [2.631, 1.33, 9.196], [4.765, 7.81, 10.188], [5.433, 2.489, 7.402], [8.826, 9.434, 7.064], [10.642, 0.752, 7.099], [7.2, 5.964, 3.981], [2.983, 10.397, 0.647], [1.577, 6.382, 6.504], [4.162, 6.171, 3.788]], "Sc": [[3.67, 3.357, 7.035], [2.941, 7.84, 4.087], [7.322, 4.081, 0.339], [5.755, 6.454, 5.2]], "Si": [[8.369, 7.866, 6.923], [7.357, 8.844, 1.391], [6.923, 2.314, 7.897], [3.162, 10.61, 2.249], [3.371, 0.033, 9.808], [2.666, 2.859, 9.789], [5.332, 6.835, 0.656], [0.404, 0.078, 1.675], [10.186, 10.044, 6.408], [0.42, 5.187, 2.403], [0.675, 7.765, 0.474], [8.924, 7.074, 9.823], [0.237, 2.341, 6.721], [3.18, 6.539, 6.799], [8.466, 2.258, 5.184], [4.53, 2.474, 1.617], [9.172, 3.933, 8.938], [8.276, 4.855, 3.547], [0.509, 7.462, 5.866], [6.325, 0.788, 10.473], [3.297, 7.917, 9.53], [0.086, 2.813, 0.373], [3.655, 5.217, 2.592], [8.83, 10.49, 3.601]]}}, "run_times": ["a learned potential's quench at 7 K/ps in LAMMPS, 4 melts to a run, 4 runs (399 to 402 atoms): 4,146 to 4,238 s each on 4 vCPUs (AMD EPYC).", "a learned potential's quench of 6 small cells in LAMMPS (82 atoms): 272 s on 4 vCPUs (AMD EPYC).", "r²SCAN relaxation, 6 runs (80 to 82 atoms): 15 to 47 s each on 16 vCPUs (AMD EPYC).", "r²SCAN single point, 6 runs (80 to 82 atoms): 7 to 16 s each on 16 vCPUs (AMD EPYC, Intel Xeon).", "HSE06 single point, 6 runs (80 to 82 atoms): 12 to 45 s each on 16 vCPUs (AMD EPYC, Intel Xeon)."]}